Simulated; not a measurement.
{"material": "I4₁/amd TbAsO₄(100) on P3₂21 CaIr₂P₂(10-10)", "family": "junctions of semiconductors and insulators", "design": {"substrate": "CaIr2P2", "film": "TbAsO4", "fit": 1}, "method": "One abrupt interface between two stoichiometric slabs in vacuum, at 0 K, with the film strained to the substrate. Each crystal was relaxed beforehand in r²SCAN+rVV10 in VASP. The learned potential PET-MAD ranked its faces and endings, and with D3 chose the arrangement, and but for a ferromagnet set the film's thinning and inner displacements and each slab's far face, which DFT holds as they are. r²SCAN+rVV10 in our DFT code (PAW, 480 eV, dipole correction) relaxed up to 6 Å on each side of the interface, and the same atoms of each slab alone, for up to three pairs of endings. The values are those of the pair with the highest work of separation less what its two cuts cost in the potential. Band edges are those of the unstrained bulk crystals in HSE06, plus any spin–orbit shift from r²SCAN in VASP, lined up by the atoms' potentials in each slab's middle, and followed to the interface along any field there.", "check_against_measurements": {"summary": "The valence offsets were compared with published measurements on 103 pairs, whatever face was measured, and the conduction offsets on 40, many of them derived from measured gaps. They were 0.91 and 0.93 eV off (root mean square). Half of the valence offsets were within 0.38 eV, but 19 missed by over 1 eV, and the worst by 3.9 eV. Sorted afterwards, those with a face that is said to be made neutral by a partly filled plane, or with a warning of a field, did no better than predicting no change, and those with a gap of over 6 eV were about 1.2 eV off. The work and the dipole are unchecked. About a fifth of the library was added after this comparison: most of its magnets, ordered alloys and semimetals, every crystal of over 24 atoms, and those with Pr, Nd or a noble gas.", "properties": {"valence offset": {"bar": "missed, with a mean error in a change of 0.92 eV, against a bar of 0.35 and 1.76 for predicting no change", "least_change_taken_as_resolved": "0.95 eV"}, "conduction offset": {"bar": "missed, with a mean error in a change of 0.70 eV, against a bar of 0.35 and 1.42 for predicting no change", "least_change_taken_as_resolved": "0.95 eV"}}}, "warnings": ["The 4f electrons of Tb are held in the core, as for a trivalent atom.", "Nothing tests whether the two crystals would react, or whether this interface could be grown. Other faces, endings or oxygen contents can give very different values."], "caution": "Some of these results are doubtful; see the notes after them.", "substrate": {"formula": "CaIr2P2", "space_group": "P3_221", "lattice_lengths_A": [6.59, 6.59, 7.04], "face": "(10-10)", "cells_in_the_ending": 1, "outer_planes_before_relaxing": "Ir, Ca at 0.7 Å, P at 1.0 Å, P at 1.7 Å", "hse06_gap_eV": 0.67, "spin_orbit_coupling_included": true, "bare_ionisation_energy_eV": 3.65, "bare_electron_affinity_eV": 2.97}, "film": {"formula": "TbAsO4", "space_group": "I4_1/amd", "lattice_lengths_A": [7.066, 7.066, 6.319], "face": "(100)", "cells_in_the_ending": 1, "outer_planes_before_relaxing": "O₂, Tb₂As₂O₄ at 1.3 Å, O₂ at 2.6 Å", "hse06_gap_eV": 6.0, "spin_orbit_coupling_included": true, "bare_ionisation_energy_eV": 8.93, "bare_electron_affinity_eV": 2.93}, "fit": "1 cell of TbAsO₄(100) on 1 of CaIr₂P₂(10-10), with [001] along [1-210], in 46.4 Å² and 132 atoms; the film is strained by +4.3% and −0.4% in the plane and −1.1% along its normal", "values": {"valence_offset_eV": -4.88, "conduction_offset_eV": 0.45, "work_of_separation_J_per_m2": 1.12, "shortest_distance_across_A": 2.34, "interface_dipole_eV": 0.41, "alignment": "straddling (type I), with the lower conduction edge in CaIr₂P₂ and the higher valence edge in CaIr₂P₂"}, "standard_errors": {}, "definitions": {"valence_offset_eV": "The film's valence edge less the substrate's.", "conduction_offset_eV": "The film's conduction edge less the substrate's.", "work_of_separation_J_per_m2": "The energy to part the interface into two relaxed slabs, with the film still strained.", "shortest_distance_across_A": "The shortest distance between an atom of the substrate and one of the film.", "interface_dipole_eV": "How far joining raises the film's levels against the substrate's, from where a common vacuum level puts them."}, "search": ["the learned potential PET-MAD, with D3's dispersion, relaxed 32 placings, and has a work of separation of 1.29 J/m² for this one", "CaIr₂P₂ ends, before relaxing and in one cell of its face, in Ir, Ca at 0.7 Å, P at 1.0 Å, P at 1.7 Å", "TbAsO₄ ends, before relaxing and in one cell of its face, in O₂, Tb₂As₂O₄ at 1.3 Å, O₂ at 2.6 Å", "the potential has no spin, and was given Y in place of Tb"], "other_endings": [], "bonding": "shortest distance across 2.34 Å (O–Ca, the film's atom first); contacts within 1.17 times their covalent radii and 0.7 Å of both atoms' shortest: O–Ca 4.3 per nm² at 2.34–2.41 Å, O–Ir 2.2 per nm² at 2.39 Å, Tb–Ir 2.2 per nm² at 2.97 Å, Tb–P 2.2 per nm² at 3.23 Å", "structure": {"cell_A": [[6.59, 0.0, 0.0], [0.0, 7.04, 0.0], [0.0, 0.0, 57.6]], "symbols": "Ir Ca P P Ir P Ca Ir Ir P Ir P P Ca Ir Ir Ca P P Ir P Ca Ir Ir P Ir P P Ca Ir Ir Ca P P Ir P Ca Ir Ir P Ir P P Ca Ir Ir Ca P P Ir P Ca Ir Ir P Ir P P Ca Ir O O Tb Tb As As O O O O O O O O Tb Tb As As O O O O O O O O Tb Tb As As O O O O O O O O Tb Tb As As O O O O O O O O Tb Tb As As O O O O O O O O Tb Tb As As O O O O O O", "substrate_atoms": 60, "positions_from_the_learned_potential_A": [[1.98, 5.87, 7.01], [4.63, 6.99, 7.67], [3.18, 4.25, 7.83], [1.87, 0.38, 8.47], [2.93, 2.34, 9.08], [5.25, 2.69, 8.97], [0.81, 4.68, 9.64], [4.32, 4.68, 9.86], [0.17, 1.18, 9.8], [5.24, 6.74, 10.46], [2.91, 7.04, 10.61], [1.85, 2.03, 11.1], [2.93, 4.99, 11.72], [4.68, 2.37, 11.95], [4.89, 5.87, 12.55], [1.6, 3.52, 12.73], [1.3, 0.0, 13.23], [6.23, 4.39, 13.55], [5.09, 0.3, 14.21], [6.14, 2.35, 14.72], [1.86, 2.65, 14.84], [3.98, 4.69, 15.49], [0.9, 4.69, 15.49], [3.4, 1.17, 15.49], [1.86, 6.74, 16.15], [6.14, 0.0, 16.27], [5.09, 2.05, 16.78], [6.23, 5.0, 17.43], [1.3, 2.35, 17.75], [1.6, 5.87, 18.26], [4.89, 3.52, 18.44], [4.6, 0.0, 18.94], [2.93, 4.39, 19.26], [1.8, 0.3, 19.92], [2.85, 2.35, 20.42], [5.15, 2.65, 20.54], [0.69, 4.69, 21.2], [4.19, 4.69, 21.2], [0.1, 1.17, 21.2], [5.15, 6.74, 21.86], [2.85, 0.0, 21.98], [1.8, 2.05, 22.48], [2.93, 5.0, 23.14], [4.6, 2.35, 23.46], [4.89, 5.87, 23.96], [1.61, 3.52, 24.14], [1.36, 0.0, 24.72], [6.22, 4.39, 24.95], [5.1, 0.31, 25.61], [6.18, 2.33, 26.05], [1.9, 2.63, 26.26], [4.05, 4.71, 26.92], [0.97, 4.71, 26.82], [3.42, 1.15, 26.92], [1.89, 6.69, 27.69], [6.17, 7.04, 27.62], [5.21, 1.99, 28.19], [6.32, 5.07, 28.8], [1.66, 2.64, 29.23], [5.1, 3.49, 29.7], [5.41, 1.1, 50.59], [6.1, 4.63, 50.59], [1.5, 4.63, 49.29], [3.42, 1.11, 49.28], [0.01, 1.11, 49.43], [4.91, 4.63, 49.43], [1.18, 2.37, 49.43], [3.74, 3.37, 49.43], [1.18, 6.89, 49.43], [3.74, 5.88, 49.43], [5.98, 4.63, 48.06], [5.53, 1.11, 48.06], [2.14, 4.62, 47.15], [2.78, 1.11, 47.15], [4.94, 1.11, 45.89], [6.57, 4.63, 45.89], [3.28, 4.63, 45.88], [1.64, 1.11, 45.88], [4.39, 5.91, 45.88], [0.53, 6.86, 45.87], [4.39, 3.35, 45.87], [0.53, 2.39, 45.87], [2.77, 1.11, 44.62], [2.15, 4.63, 44.62], [5.45, 1.11, 43.67], [6.07, 4.63, 43.67], [1.64, 4.63, 42.4], [3.29, 1.11, 42.4], [6.58, 1.11, 42.4], [4.93, 4.63, 42.4], [1.13, 2.37, 42.4], [3.79, 3.36, 42.4], [1.13, 6.88, 42.4], [3.79, 5.89, 42.4], [6.07, 4.63, 41.13], [5.45, 1.11, 41.13], [2.15, 4.63, 40.18], [2.77, 1.11, 40.18], [4.93, 1.11, 38.91], [6.58, 4.63, 38.91], [3.29, 4.63, 38.91], [1.64, 1.11, 38.91], [4.42, 5.89, 38.91], [0.5, 6.88, 38.91], [4.43, 3.36, 38.91], [0.5, 2.37, 38.91], [2.77, 1.11, 37.63], [2.15, 4.63, 37.63], [5.45, 1.11, 36.69], [6.07, 4.63, 36.69], [1.63, 4.63, 35.48], [3.3, 1.1, 35.49], [6.58, 1.11, 35.43], [4.92, 4.63, 35.44], [1.1, 2.39, 35.39], [3.81, 3.34, 35.41], [1.1, 6.87, 35.4], [3.81, 5.91, 35.43], [6.03, 4.63, 34.15], [5.45, 1.1, 34.14], [2.2, 4.68, 33.24], [2.79, 1.05, 33.26], [4.88, 1.08, 31.99], [0.09, 4.64, 32.03], [3.28, 4.65, 31.92], [1.61, 1.08, 32.03], [4.4, 5.92, 31.89], [0.46, 6.87, 31.98], [4.44, 3.36, 31.88], [0.49, 2.36, 32.0], [2.66, 1.19, 30.72], [2.14, 4.48, 30.7]], "relaxed_positions_A": [[1.98, 5.87, 7.01], [4.63, 6.99, 7.67], [3.18, 4.25, 7.83], [1.87, 0.38, 8.47], [2.93, 2.34, 9.08], [5.25, 2.69, 8.97], [0.81, 4.68, 9.64], [4.32, 4.68, 9.86], [0.17, 1.18, 9.8], [5.24, 6.74, 10.46], [2.91, 7.04, 10.61], [1.85, 2.03, 11.1], [2.93, 4.99, 11.72], [4.68, 2.37, 11.95], [4.89, 5.87, 12.55], [1.6, 3.52, 12.73], [1.3, 0.0, 13.23], [6.23, 4.39, 13.55], [5.09, 0.3, 14.21], [6.14, 2.35, 14.72], [1.86, 2.65, 14.84], [3.98, 4.69, 15.49], [0.9, 4.69, 15.49], [3.4, 1.17, 15.49], [1.86, 6.74, 16.15], [6.14, 0.0, 16.27], [5.09, 2.05, 16.78], [6.23, 5.0, 17.43], [1.3, 2.35, 17.75], [1.6, 5.87, 18.26], [4.89, 3.52, 18.44], [4.6, 0.0, 18.94], [2.93, 4.39, 19.26], [1.8, 0.3, 19.92], [2.85, 2.35, 20.42], [5.15, 2.65, 20.54], [0.69, 4.69, 21.2], [4.19, 4.69, 21.2], [0.1, 1.17, 21.2], [5.15, 6.74, 21.86], [2.85, 0.0, 21.98], [1.8, 2.05, 22.48], [2.93, 5.0, 23.14], [4.6, 2.35, 23.46], [4.89, 5.87, 23.96], [1.61, 3.52, 24.14], [1.3, -0.02, 24.67], [6.24, 4.38, 24.95], [5.08, 0.31, 25.62], [6.14, 2.34, 26.13], [1.87, 2.63, 26.24], [4.05, 4.71, 26.91], [0.95, 4.7, 26.91], [3.41, 1.14, 26.95], [1.84, 6.72, 27.61], [6.15, 7.04, 27.67], [5.13, 1.97, 28.25], [6.31, 5.1, 28.85], [1.62, 2.63, 29.22], [5.09, 3.54, 29.73], [5.38, 1.1, 50.64], [6.07, 4.62, 50.64], [1.46, 4.62, 49.34], [3.39, 1.1, 49.34], [-0.02, 1.1, 49.48], [4.88, 4.62, 49.48], [1.14, 2.36, 49.49], [3.71, 3.36, 49.49], [1.15, 6.88, 49.49], [3.71, 5.88, 49.48], [5.95, 4.62, 48.11], [5.5, 1.1, 48.11], [2.1, 4.62, 47.2], [2.75, 1.1, 47.2], [4.91, 1.1, 45.94], [6.54, 4.62, 45.94], [3.25, 4.62, 45.94], [1.61, 1.1, 45.94], [4.36, 5.9, 45.93], [0.5, 6.86, 45.93], [4.36, 3.34, 45.93], [0.5, 2.38, 45.93], [2.74, 1.1, 44.67], [2.12, 4.62, 44.67], [5.41, 1.1, 43.73], [6.03, 4.62, 43.73], [1.6, 4.62, 42.45], [3.26, 1.1, 42.45], [6.55, 1.1, 42.45], [4.9, 4.62, 42.45], [1.1, 2.36, 42.45], [3.76, 3.36, 42.46], [1.1, 6.88, 42.45], [3.76, 5.88, 42.45], [6.03, 4.62, 41.18], [5.41, 1.1, 41.18], [2.12, 4.62, 40.23], [2.74, 1.1, 40.23], [4.9, 1.1, 38.96], [6.55, 4.62, 38.96], [3.25, 4.62, 38.96], [1.6, 1.1, 38.96], [4.39, 5.88, 38.96], [0.46, 6.88, 38.96], [4.39, 3.36, 38.96], [0.46, 2.36, 38.96], [2.74, 1.1, 37.69], [2.12, 4.62, 37.69], [5.41, 1.1, 36.74], [6.03, 4.62, 36.74], [1.59, 4.63, 35.47], [3.27, 1.1, 35.49], [6.53, 1.1, 35.46], [4.89, 4.62, 35.48], [1.06, 2.38, 35.46], [3.78, 3.34, 35.48], [1.06, 6.86, 35.47], [3.78, 5.9, 35.51], [6.02, 4.63, 34.21], [5.39, 1.09, 34.2], [2.17, 4.66, 33.28], [2.75, 1.02, 33.3], [4.84, 1.07, 31.97], [0.04, 4.62, 32.03], [3.25, 4.61, 31.95], [1.57, 1.07, 32.07], [4.36, 5.9, 31.94], [0.43, 6.85, 32.02], [4.41, 3.33, 32.01], [0.45, 2.34, 32.1], [2.63, 1.19, 30.77], [2.1, 4.43, 30.74]], "largest_force_eV_per_A": 0.076}, "notes_on_the_results": {"known_limit": "An outer plane is only partly filled on CaIr₂P₂(10-10) (which keeps Ir of a plane of Ir₂). Such a face's bare levels may be far from a real surface's, and so may the line-up where the crystals hardly bond. The comparison with measurements didn't count these among its partly filled polar planes. Where our DFT code holds a lanthanide's 4f shell in the core, it uses pslibrary's PAW files with an added f projector. That projector was set by agreement with VASP, so a repeat in VASP isn't wholly independent.", "warnings": ["Alone, the slab of CaIr₂P₂ has states deep in its gap, as a face that isn't fully reconstructed does. Its bare levels, the dipole and the work may therefore be far from a real surface's.", "In the slab of TbAsO₄, the elements' potentials have shifted from the bulk's by amounts that differ by 0.27 eV, and their mean places its edges."]}, "run_times": ["structure search with the learned potential PET-MAD and D3 (132 atoms): 380 s on 16 vCPUs (AMD EPYC).", "r²SCAN+rVV10 potentials and edges of a bulk crystal in our DFT code, 2 runs (12 to 15 atoms): 7 to 10 s each on 16 vCPUs (AMD EPYC).", "HSE06 band edges of a bulk crystal in our DFT code (15 atoms): 17 s on 60 vCPUs (AMD EPYC).", "HSE06 band edges of a bulk crystal in our DFT code (12 atoms): 72 s on 16 vCPUs (AMD EPYC).", "r²SCAN+rVV10 relaxation of a slab in our DFT code, 3 runs (60 to 132 atoms): 59 to 350 s each on 16 vCPUs (AMD EPYC).", "r²SCAN+rVV10 single point of a slab in our DFT code, 3 runs (60 to 132 atoms): 38 to 236 s each on 16 vCPUs (AMD EPYC)."]}